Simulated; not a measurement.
{"property": "local vibrational modes of a defect", "host": "zinc-blende GaAs", "formula": "GaAs", "defect": "N on a site of As paired with a vacancy of As", "symbol": "N_As–v_As", "charge": "+3", "space_group_of_the_host": "F-43m", "series": ["Local modes of N on a site of As paired with another defect, in zinc-blende GaAs", "Local modes of N_As–v_As in zinc-blende GaAs, by charge", "Local modes of N_As–v_As(+3) across hosts"], "method": "Every value is calculated by DFT, and not measured, in the plane-wave PAW program VASP 6.6.1, and is in the meta-GGA r²SCAN unless it's under another method's name. The cell has 64 sites, on the lattice of r²SCAN in our DFT code, with a shifted 2×2×2 k-mesh, a cutoff of 500 eV and the PAW files As_GW, Ga_d_GW and N_GW_new. Its charge has a uniform background, and its forces no correction for that. Each run began with a rough one in PBEsol, from neutral atoms, whose mismatch in charge can set off a BRMIX warning there. The form and spin that it starts from were the lowest at this charge in HSE06, in a search of many sites, shapes and spins in our DFT code, on an earlier build, in which this charge is stable for some Fermi levels. That leaves out states whose carrier spreads into the host's bands. Such a search misses a lower form in about 4% of cases. r²SCAN relaxed that start, and moved the light atom (N#1) by ±0.02 Å along three axes. The other force constants began as the perfect supercell's in r²SCAN, with guessed springs for new bonds. Those that a local mode needs were then calculated, by further moves along it, until at least 95% of it lay along calculated moves. That analysis is by our own code. To compare methods, r²SCAN, the screened hybrid HSE06 and the GGAs PBEsol and RPBE were each set to relax the defect in a cell of 64 sites with one k-point, and to move it there along the highest of those modes, up to three (only the highest of a degenerate set), allowing for a small change in their shape. All keep that one lattice. Each method's own would change its values. There is no dispersion term, spin–orbit coupling, temperature or zero-point expansion of the lattice.", "lab_check": "For modes of heavier atoms, r²SCAN passed a check against 45 measured lines in semiconductors, with none in an oxide. It found no mode for one. Its harmonic values of the rest were 2.0% off on average and 9% at worst, and its changes between defects in one host were 8% off, with the right sign in 269 of the 270 that were over 3%. HSE06 was about 2% off, and PBEsol and RPBE 3 to 4% too low. Over both H and heavier atoms, 45 isotope shifts were 4.6% off. Most of the measured lines were read in abstracts, reviews and tables, and no mode in a gap of the host's bands was among them.", "known_error": "No larger cell was tried in this host. In silicon, a cell of this size with this k-mesh mostly gave wavenumbers up to 3% lower than one of 216 sites, and another structure for H beside Pt or Ag. Harder PAW files at 950 eV changed 115 defects' modes by 0.5% on average and 7% at most. Moving every atom changed three defects' by at most 0.2%. A mode near a band's edge can count as local in one cell and not in another, and one can be missed if it's weakly localised, above all in a gap, or if it lies mostly on a displaced neighbour. Under 1,000 cm⁻¹ HSE06's values, which come from its forces, are now and then rough. ", "definitions": "A local mode here lies outside the perfect crystal's phonon bands (over 1% above their top, or in a gap and 2.5% clear of them), and has at least 30% of its kinetic energy on the light atoms and their neighbours. The defect's other atoms may have modes of their own, which are given apart, and only where they were calculated and lie over 2% above the bands. The point group is that of the atoms within about 3 Å of the defect, to 0.05 Å. Modes that it makes degenerate are given as one, at their mean, since the cell's shape and its k-points can split them, and can lower the point group too. Wavenumbers are harmonic unless they're called anharmonic, and are for each element's commonest isotope. Whether a mode shows in infrared absorption or Raman scattering isn't calculated. A light atom's force constants and own wavenumbers are with every other atom held, along its three principal axes, and aren't lines of a spectrum. Its quartiles are those of the wavenumbers among which its kinetic energy along that axis is shared once all atoms move. Inside the host's bands these are rough, since they rest mostly on the perfect crystal's force constants, and are no sharp lines. A small v is a vacancy.", "notes": ["In the search this charge was stable over less than 0.15 eV of Fermi levels in HSE06 and not stable in r²SCAN, so it may not occur in equilibrium."], "structure_in_r²SCAN": {"shape": "One N lies on a 4-fold site of As, with 4 Ga at 1.97 to 2.12 Å. A 4-fold site of As is empty, 4.10 Å from the N.", "point_group": "Cs", "atoms_Å": {"N#1": "0.000 0.000 0.000", "Ga#2": "-0.966 0.965 1.419", "Ga#3": "-1.236 -1.180 -1.201", "Ga#4": "1.180 1.237 -1.201", "Ga#5": "1.228 -1.227 1.211"}, "largest_force_left_eV/Å": 0.008}, "electrons_in_r²SCAN": {"net_spin_μB": 0, "least_gap_within_one_spin_at_the_k_point_eV": 1.08, "energies_of_other_net_spins_above_it_unrelaxed_with_64_sites_and_one_k_point_eV": {"2 μB": 1.07}}, "top_of_the_host's_phonon_bands_in_r²SCAN": "285 cm⁻¹, from the force constants of a perfect cell of 216 sites. Those lack the long-range field of the longest longitudinal optical waves, which may lie higher, or in a gap. Without that field a gap among the optical bands can also close, and a mode in it then isn't listed.", "local_modes": [{"r²SCAN_wavenumber_cm⁻¹": 534, "degeneracy": 1, "lies": "87% above the host's phonon bands", "motion": "It mainly stretches Ga#2–N#1.", "shares_of_its_kinetic_energy": {"N#1": 0.92, "Ga#2": 0.07}, "moves_for_a_longest_of_1": {"N#1": "0.41 -0.41 -0.82", "Ga#2": "-0.06 0.06 0.09"}, "changes_of_bonds_with_those_moves": {"N#1–Ga#2": 1.11, "N#1–Ga#3": -0.48, "N#1–Ga#4": -0.48}, "direction_of_N#1's_move": "20° from a ⟨111⟩ direction", "isotopes_in_r²SCAN": [{"change": "¹⁵N in place of ¹⁴N at N#1", "wavenumber_cm⁻¹": 518, "shift_cm⁻¹": -16.5}], "by_method_with_64_sites_and_one_k_point_cm⁻¹": {"r²SCAN": 540, "HSE06": 550, "PBEsol": 526, "RPBE": 526}, "methods'_range_as_%_of_their_mean": 4.5}, {"r²SCAN_wavenumber_cm⁻¹": 449, "degeneracy": 1, "lies": "57% above the host's phonon bands", "shares_of_its_kinetic_energy": {"N#1": 0.94}, "moves_for_a_longest_of_1": {"N#1": "-0.71 -0.71 0.00", "Ga#3": "0.04 0.04 0.01", "Ga#4": "0.04 0.04 -0.01"}, "changes_of_bonds_with_those_moves": {"N#1–Ga#3": -0.87, "N#1–Ga#4": 0.87}, "direction_of_N#1's_move": "0° from a ⟨110⟩ direction", "isotopes_in_r²SCAN": [{"change": "¹⁵N in place of ¹⁴N at N#1", "wavenumber_cm⁻¹": 435, "shift_cm⁻¹": -14.3}], "by_method_with_64_sites_and_one_k_point_cm⁻¹": {"r²SCAN": 451, "HSE06": 457, "PBEsol": 443, "RPBE": 453}, "methods'_range_as_%_of_their_mean": 3.2}, {"r²SCAN_wavenumber_cm⁻¹": 405, "degeneracy": 1, "lies": "42% above the host's phonon bands", "shares_of_its_kinetic_energy": {"N#1": 0.94}, "moves_for_a_longest_of_1": {"N#1": "-0.58 0.58 -0.58", "Ga#5": "0.04 -0.04 0.03"}, "changes_of_bonds_with_those_moves": {"N#1–Ga#2": -0.17, "N#1–Ga#3": -0.38, "N#1–Ga#4": -0.37, "N#1–Ga#5": 1.06}, "direction_of_N#1's_move": "0° from a ⟨111⟩ direction", "isotopes_in_r²SCAN": [{"change": "¹⁵N in place of ¹⁴N at N#1", "wavenumber_cm⁻¹": 392, "shift_cm⁻¹": -12.8}], "by_method_with_64_sites_and_one_k_point_cm⁻¹": {"r²SCAN": 400, "HSE06": 403, "PBEsol": 388, "RPBE": 392}, "methods'_range_as_%_of_their_mean": 3.8}], "light_atoms_in_r²SCAN": [{"atom": "N#1", "neighbours_Å": {"Ga#2": 1.969, "Ga#3": 2.089, "Ga#4": 2.089, "Ga#5": 2.116}, "principal_axes": [{"axis": "-0.40 0.40 0.82", "force_constant_eV/Å²": 13.6, "own_wavenumber_cm⁻¹": 514, "quartiles_cm⁻¹": [530, 530, 530]}, {"axis": "0.71 0.71 0.00", "force_constant_eV/Å²": 9.85, "own_wavenumber_cm⁻¹": 437, "quartiles_cm⁻¹": [450, 450, 450]}, {"axis": "0.58 -0.58 0.57", "force_constant_eV/Å²": 8.01, "own_wavenumber_cm⁻¹": 394, "quartiles_cm⁻¹": [410, 410, 410]}]}], "bonds_by_method_with_64_sites_and_one_k_point_Å": {"N#1–Ga#2": {"r²SCAN": 1.968, "HSE06": 1.96, "PBEsol": 1.965, "RPBE": 1.976}}, "host_crystal": {"primitive_cell_Å": ["2.8340 -2.8341 0.0000", "-2.8340 0.0000 -2.8340", "2.8340 2.8341 0.0000"], "supercell_matrices": {"64 sites": [[2, 4, 2], [2, 0, 2], [2, 0, -2]]}}, "run_times": ["r²SCAN relaxation, force constants and local modes, in VASP, in the small cell, on a 2×2×2 k-mesh (63 atoms): 2,934 s on 32 vCPUs (AMD EPYC).", "r²SCAN relaxation and displacements, in VASP, in the small cell (63 atoms): 1,337 s on 16 vCPUs (AMD EPYC).", "HSE06 relaxation and displacements, in VASP, in the small cell (63 atoms): 2,959 s on 32 vCPUs (AMD EPYC).", "PBEsol relaxation and displacements, in VASP, in the small cell (63 atoms): 591 s on 16 vCPUs (AMD EPYC).", "RPBE relaxation and displacements, in VASP, in the small cell (63 atoms): 583 s on 16 vCPUs (AMD EPYC).", "r²SCAN single point at another spin, in VASP, in the small cell (63 atoms): 222 s on 32 vCPUs (AMD EPYC)."]}